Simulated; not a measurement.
{"material": "P4/mbm Mo₃B₂(100) on P3₁21 BaZnO₂(01-12)", "family": "metals on semiconductors and insulators", "design": {"substrate": "BaZnO2", "film": "Mo3B2", "fit": 1}, "method": "One abrupt interface between two stoichiometric slabs in vacuum, at 0 K, with the film strained to the substrate. Indices are on the axes of each space group's standard setting. Each crystal was relaxed beforehand in r²SCAN+rVV10 in VASP. The learned potential PET-MAD ranked its faces and endings, and with D3 chose the arrangement, and but for magnetic metals and some other magnets set the film's thinning and inner displacements and each slab's far face, which DFT holds as they are. r²SCAN+rVV10 in our DFT code (PAW, 480 eV, dipole correction) relaxed up to 6 Å on each side of the interface, and the same atoms of each slab alone, for up to three pairs of endings. The values are those of the pair with the highest work of separation less the cost of its two cuts, which is the potential's less what the bare slabs gain in DFT. Band edges are those of the unstrained bulk crystals in HSE06, plus any spin–orbit shift from r²SCAN in VASP, lined up by the atoms' potentials in each slab's middle, and followed to the interface along any field there.", "check_against_measurements": {"summary": "The barriers were compared with published measurements on 249 pairs, whatever face was measured and with a pair's two barriers related by its measured gap, and were 0.45 eV off for electrons and 0.53 for holes (root mean square), with the largest misses on wide gaps. Their differences between two substrates under one metal beat predicting none, though for electrons only narrowly without the gaps of over 5 eV, but those between two metals on one substrate didn't: they were 0.44 eV off against 0.38, though 70% of those measured at 0.2 eV or more had the right sign. The works were compared with those of 62 pairs, mostly from liquid drops on ceramics or glass and then raised by 28% (the median by which the solid metals' calculated surface energies exceed their liquids' measured surface tensions), and were 0.76 J/m² too high on average, most of all on nitrides, SiC and diamond, and their differences were worse than predicting none (1.04 against 0.54 J/m²). The dipole is unchecked. Where two metals' barriers were calculated to differ by 0.65 eV or more, the measured difference was typically a third of that, so a ranking of metals is the calculation's, and may not hold in real contacts. The 25 electron barriers that were calculated at 0.6 eV or less, with 1.5 eV or more for holes, were 0.5 eV too low on average. About a fifth of the library was added after this comparison: most of its magnets, ordered alloys and semimetals, every crystal of over 24 atoms, and those with Pr, Nd or a noble gas. Eleven electron barriers with those metals, seven of them Cr's, were then 0.77 eV off, or 0.43 without Cr on BN, which was 2.2 eV too low. Three more were stopped unfinished.", "properties": {"electron barrier": {"bar": "missed, with an error in a change of substrate of 0.63 eV, against a bar of 0.40 and 1.31 for predicting no change", "least_change_taken_as_resolved": "0.65 eV"}, "hole barrier": {"bar": "missed, with an error in a change of substrate of 0.80 eV, against a bar of 0.40 and 1.71 for predicting no change", "least_change_taken_as_resolved": "0.8 eV"}}, "failed": {"a barrier's change between two metals on one substrate": "an error of 0.44 eV, against a bar of 0.40 and 0.38 for predicting no change", "work of separation": "an error in a change of 1.04 J/m², against a bar of 0.45 and 0.54 for predicting no change"}}, "known_limit": "Against measurements of liquid metals on crystals with a gap, this method's works of separation did worse than predicting no change. They are those of ideal, clean faces, and can be many times the measured ones, above all on diamond, SiC and nitrides.", "warnings": ["Nothing tests how far the two crystals would react in time, or whether this interface could be grown. Other faces, endings or oxygen contents can give very different values."], "caution": "Some of these results are doubtful; see the notes after them.", "substrate": {"formula": "BaZnO2", "space_group": "P3_121", "lattice_lengths_A": [5.863, 5.863, 6.701], "face": "(01-12)", "cells_in_the_ending": 1, "outer_planes_before_relaxing": "O, O at 0.3 Å, Ba₃Zn₂O at 1.2 Å, ZnO at 1.5 Å (the cut goes through a plane of O₂, and leaves it partly filled, with O)", "on_the_relaxed_bare_face": "each element's outermost atom lies at a depth of 0.0 Å for O, 0.8 Å for Ba and 1.1 Å for Zn", "hse06_gap_eV": 3.98, "r2scan_rvv10_gap_without_spin_orbit_coupling_eV": 2.82, "spin_orbit_coupling_included": true, "bare_ionisation_energy_eV": 5.98, "bare_electron_affinity_eV": 2.0}, "film": {"formula": "Mo3B2", "space_group": "P4/mbm", "lattice_lengths_A": [6.01, 6.01, 3.142], "face": "(100)", "cells_in_the_ending": 1, "outer_planes_before_relaxing": "Mo, B at 0.7 Å, Mo at 1.0 Å, Mo at 2.0 Å", "on_the_relaxed_bare_face": "each element's outermost atom lies at a depth of 0.0 Å for Mo and 0.8 Å for B", "note": "The lattice lengths are the unstrained crystal's, and the bare levels the strained film's.", "bare_work_function_eV": 3.83}, "fit": "4 cells of Mo₃B₂(100) on 1 of BaZnO₂(01-12), with [010] along [2-1-10], in 71.3 Å² and 164 atoms; the film is strained by −2.5% and −3.2% in the plane and +2.0% along its normal", "values": {"electron_barrier_eV": 0.85, "hole_barrier_eV": 3.13, "work_of_separation_J_per_m2": 2.63, "shortest_distance_across_A": 1.94, "interface_dipole_eV": 0.98}, "standard_errors": {}, "definitions": {"electron_barrier_eV": "The substrate's conduction edge less the Fermi level.", "hole_barrier_eV": "The Fermi level less the substrate's valence edge.", "work_of_separation_J_per_m2": "The energy to part the interface into two relaxed slabs, with the film still strained.", "shortest_distance_across_A": "The shortest distance between an atom of the substrate and one of the film.", "interface_dipole_eV": "How far joining raises the film's levels against the substrate's, from where a common vacuum level puts them."}, "search": ["the learned potential PET-MAD, with D3's dispersion, relaxed 48 placings of 3 pairs of endings, and has a work of separation of 2.65 J/m² for this one", "BaZnO₂ ends, before relaxing and in one cell of its face, in O, O at 0.3 Å, Ba₃Zn₂O at 1.2 Å, ZnO at 1.5 Å (the cut goes through a plane of O₂, and leaves it partly filled, with O)", "Mo₃B₂ ends, before relaxing and in one cell of its face, in Mo, B at 0.7 Å, Mo at 1.0 Å, Mo at 2.0 Å"], "other_endings": ["in the same DFT with Mo₃B₂ ending in Mo, B at 0.4 Å, Mo at 1.0 Å, B at 1.7 Å, which ranks 0.09 J/m² behind: electron barrier 0.88 eV, hole barrier 3.10 eV, dipole +1.66 eV and work of separation 2.33 J/m², with a bare work function of 4.54 eV for Mo₃B₂ and Mo–O nearest across (its joined cell's furthest atom, of O, moved 1.46 Å; less sure, for a rearranged joined cell)", "in the same DFT with Mo₃B₂ ending in B, Mo at 0.4 Å, Mo at 1.3 Å, B at 1.7 Å, which ranks 0.54 J/m² behind: electron barrier 0.81 eV, hole barrier 3.17 eV, dipole +1.88 eV and work of separation 2.08 J/m², with a bare work function of 4.69 eV for Mo₃B₂ and B–O nearest across (its joined cell's furthest atom, of O, moved 0.41 Å)"], "bonding": "shortest distance across 1.94 Å (Mo–O, the film's atom first); contacts within 1.17 times their covalent radii and 0.7 Å of both atoms' shortest: Mo–O 8.4 per nm² at 1.94–2.35 Å, Mo–Zn 7.0 per nm² at 2.48–2.96 Å, B–Ba 5.6 per nm² at 3.16–3.45 Å, Mo–Ba 2.8 per nm² at 3.54–3.61 Å", "structure": {"cell_A": [[5.863, 0.0, 0.0], [0.0, 12.166, 0.0], [0.0, 0.0, 44.8]], "symbols": "O O Zn O Ba Ba Zn Ba O Zn O O O O Zn O Ba Ba Zn Ba O Zn O O O O Zn O Ba Ba Zn Ba O Zn O O O O Zn O Ba Ba Zn Ba O Zn O O O O Zn O Ba Ba Zn Ba O Zn O O O O Zn O Ba Ba Zn Ba O Zn O O O O Zn O Ba Ba Zn Ba O Zn O O B Mo Mo B Mo B Mo Mo B Mo B Mo Mo B Mo B Mo Mo B Mo B Mo Mo B Mo B Mo Mo B Mo B Mo Mo B Mo B Mo Mo B Mo B Mo Mo B Mo B Mo Mo B Mo B Mo Mo B Mo B Mo Mo B Mo B Mo Mo B Mo B Mo Mo B Mo B Mo Mo B Mo B Mo Mo B Mo", "substrate_atoms": 84, "positions_from_the_learned_potential_A": [[5.49, 4.65, 6.74], [2.18, 8.6, 7.07], [3.78, 8.88, 7.82], [4.27, 2.1, 7.83], [0.95, 2.71, 7.53], [0.94, 6.5, 7.64], [3.62, 0.43, 8.06], [0.9, 10.53, 7.87], [4.14, 10.84, 8.03], [4.16, 4.15, 7.91], [2.49, 4.56, 8.73], [5.13, 8.23, 8.91], [1.94, 0.64, 9.11], [5.36, 4.19, 9.75], [1.23, 4.69, 10.31], [1.28, 10.14, 10.45], [3.9, 10.46, 10.67], [3.81, 2.37, 10.55], [0.51, 8.39, 10.51], [3.97, 6.27, 10.54], [1.33, 6.69, 10.65], [1.19, 12.14, 10.74], [5.35, 0.36, 11.51], [2.12, 3.97, 11.85], [5.04, 8.65, 12.05], [2.42, 0.03, 12.38], [4.15, 0.46, 13.1], [4.26, 5.89, 13.2], [1.01, 6.25, 13.3], [0.9, 10.25, 13.33], [3.43, 4.17, 13.33], [1.01, 2.09, 13.37], [4.26, 2.44, 13.46], [4.15, 7.88, 13.56], [2.42, 8.31, 14.28], [5.04, 11.86, 14.61], [2.11, 4.41, 14.84], [5.35, 7.96, 15.18], [1.22, 8.39, 15.9], [1.33, 1.66, 15.99], [3.94, 2.01, 16.09], [3.84, 6.01, 16.13], [0.5, 12.1, 16.13], [3.94, 10.02, 16.16], [1.33, 10.37, 16.26], [1.22, 3.64, 16.35], [5.35, 4.07, 17.08], [2.11, 7.62, 17.41], [5.04, 0.17, 17.64], [2.42, 3.72, 17.97], [4.15, 4.15, 18.7], [4.26, 9.59, 18.79], [1.01, 9.94, 18.89], [0.9, 1.78, 18.92], [3.43, 7.86, 18.92], [1.01, 5.78, 18.96], [4.26, 6.14, 19.06], [4.15, 11.57, 19.15], [2.42, 12.0, 19.87], [5.04, 3.38, 20.21], [2.08, 8.1, 20.43], [5.37, 11.64, 20.81], [1.23, 12.13, 21.49], [1.28, 5.41, 21.65], [3.93, 5.7, 21.72], [3.74, 9.74, 21.71], [0.55, 3.66, 21.64], [3.98, 1.54, 21.71], [1.41, 1.95, 21.75], [1.11, 7.39, 21.92], [5.27, 7.84, 22.75], [2.08, 11.5, 23.14], [5.11, 3.69, 23.13], [2.3, 7.63, 23.46], [4.0, 7.87, 24.25], [4.25, 1.14, 24.57], [1.0, 1.64, 24.41], [0.98, 5.53, 24.65], [3.12, 11.68, 24.79], [0.92, 9.53, 24.53], [4.16, 9.94, 24.68], [4.17, 3.16, 24.63], [2.39, 3.47, 25.52], [4.29, 6.0, 25.23], [1.62, 7.35, 38.06], [0.05, 8.87, 37.76], [2.98, 8.87, 37.05], [4.63, 7.35, 36.59], [1.02, 7.35, 35.87], [3.27, 7.35, 35.29], [4.95, 8.87, 34.81], [2.06, 8.87, 33.88], [0.37, 7.35, 33.53], [3.97, 7.35, 32.84], [1.71, 7.36, 32.17], [0.04, 8.89, 31.8], [2.96, 8.9, 30.86], [4.63, 7.36, 30.53], [1.03, 7.37, 29.86], [3.29, 7.37, 29.15], [4.97, 8.87, 28.79], [2.09, 8.84, 27.89], [0.33, 7.37, 27.54], [4.06, 7.14, 26.82], [1.62, 10.39, 38.06], [0.05, 11.91, 37.76], [2.98, 11.91, 37.05], [4.63, 10.39, 36.59], [1.02, 10.39, 35.87], [3.27, 10.39, 35.29], [4.95, 11.91, 34.81], [2.06, 11.91, 33.88], [0.37, 10.39, 33.53], [3.97, 10.39, 32.84], [1.72, 10.41, 32.15], [0.04, 11.92, 31.78], [2.96, 11.93, 30.79], [4.64, 10.42, 30.47], [1.04, 10.42, 29.78], [3.28, 10.41, 29.05], [4.95, 11.91, 28.63], [2.11, 11.88, 27.67], [0.33, 10.35, 27.52], [4.04, 10.11, 26.67], [1.62, 1.27, 38.06], [0.05, 2.79, 37.76], [2.98, 2.79, 37.05], [4.63, 1.27, 36.59], [1.02, 1.27, 35.87], [3.27, 1.27, 35.29], [4.95, 2.79, 34.81], [2.06, 2.79, 33.88], [0.37, 1.27, 33.53], [3.97, 1.27, 32.84], [1.72, 1.26, 32.13], [0.04, 2.78, 31.78], [2.96, 2.76, 30.81], [4.65, 1.26, 30.43], [1.03, 1.26, 29.73], [3.24, 1.27, 28.97], [4.95, 2.79, 28.68], [2.08, 2.85, 27.7], [0.33, 1.26, 27.46], [4.09, 1.27, 26.64], [1.62, 4.31, 38.06], [0.05, 5.83, 37.76], [2.98, 5.83, 37.05], [4.63, 4.31, 36.59], [1.02, 4.31, 35.87], [3.27, 4.31, 35.29], [4.95, 5.83, 34.81], [2.06, 5.83, 33.88], [0.37, 4.31, 33.53], [3.97, 4.31, 32.84], [1.71, 4.29, 32.15], [0.03, 5.83, 31.8], [2.96, 5.82, 30.88], [4.63, 4.28, 30.49], [1.04, 4.27, 29.81], [3.28, 4.28, 29.08], [4.96, 5.85, 28.84], [2.01, 5.86, 28.0], [0.28, 4.38, 27.55], [3.95, 4.44, 26.76]], "relaxed_positions_A": [[5.49, 4.65, 6.74], [2.18, 8.6, 7.07], [3.78, 8.88, 7.82], [4.27, 2.1, 7.83], [0.95, 2.71, 7.53], [0.94, 6.5, 7.64], [3.62, 0.43, 8.06], [0.9, 10.53, 7.87], [4.14, 10.84, 8.03], [4.16, 4.15, 7.91], [2.49, 4.56, 8.73], [5.13, 8.23, 8.91], [1.94, 0.64, 9.11], [5.36, 4.19, 9.75], [1.23, 4.69, 10.31], [1.28, 10.14, 10.45], [3.9, 10.46, 10.67], [3.81, 2.37, 10.55], [0.51, 8.39, 10.51], [3.97, 6.27, 10.54], [1.33, 6.69, 10.65], [1.19, 12.14, 10.74], [5.35, 0.36, 11.51], [2.12, 3.97, 11.85], [5.04, 8.65, 12.05], [2.42, 0.03, 12.38], [4.15, 0.46, 13.1], [4.26, 5.89, 13.2], [1.01, 6.25, 13.3], [0.9, 10.25, 13.33], [3.43, 4.17, 13.33], [1.01, 2.09, 13.37], [4.26, 2.44, 13.46], [4.15, 7.88, 13.56], [2.42, 8.31, 14.28], [5.04, 11.86, 14.61], [2.11, 4.41, 14.84], [5.35, 7.96, 15.18], [1.22, 8.39, 15.9], [1.33, 1.66, 15.99], [3.94, 2.01, 16.09], [3.84, 6.01, 16.13], [0.5, 12.1, 16.13], [3.94, 10.02, 16.16], [1.33, 10.37, 16.26], [1.22, 3.64, 16.35], [5.35, 4.07, 17.08], [2.11, 7.62, 17.41], [5.04, 0.17, 17.64], [2.42, 3.72, 17.97], [4.15, 4.15, 18.7], [4.26, 9.59, 18.79], [1.01, 9.94, 18.89], [0.9, 1.78, 18.92], [3.43, 7.86, 18.92], [1.01, 5.78, 18.96], [4.26, 6.14, 19.06], [4.15, 11.57, 19.15], [2.42, 12.0, 19.87], [5.04, 3.38, 20.21], [2.08, 8.12, 20.4], [5.37, 11.66, 20.78], [1.23, 12.12, 21.5], [1.31, 5.4, 21.61], [3.95, 5.74, 21.76], [3.77, 9.75, 21.77], [0.56, 3.66, 21.63], [3.97, 1.54, 21.73], [1.4, 1.94, 21.75], [1.16, 7.39, 21.91], [5.34, 7.85, 22.75], [2.07, 11.47, 23.13], [5.09, 3.71, 23.09], [2.45, 7.62, 23.37], [4.08, 7.87, 24.34], [4.2, 1.18, 24.56], [0.94, 1.65, 24.4], [0.99, 5.54, 24.62], [3.04, 11.73, 24.85], [1.0, 9.44, 24.52], [4.34, 10.22, 24.66], [4.11, 3.22, 24.58], [2.36, 3.47, 25.49], [4.27, 5.76, 25.24], [1.63, 7.29, 38.07], [0.06, 8.81, 37.78], [2.99, 8.81, 37.07], [4.64, 7.29, 36.61], [1.03, 7.29, 35.88], [3.29, 7.29, 35.31], [4.96, 8.81, 34.82], [2.07, 8.81, 33.89], [0.38, 7.29, 33.54], [3.98, 7.29, 32.86], [1.72, 7.3, 32.18], [0.05, 8.82, 31.79], [2.97, 8.83, 30.86], [4.63, 7.3, 30.54], [1.04, 7.31, 29.82], [3.31, 7.31, 29.14], [4.99, 8.82, 28.77], [2.11, 8.77, 27.88], [0.32, 7.28, 27.53], [4.08, 7.14, 26.76], [1.63, 10.33, 38.07], [0.06, 11.85, 37.78], [2.99, 11.85, 37.07], [4.64, 10.33, 36.61], [1.03, 10.33, 35.88], [3.29, 10.33, 35.31], [4.96, 11.85, 34.82], [2.07, 11.85, 33.89], [0.38, 10.33, 33.54], [3.98, 10.33, 32.86], [1.72, 10.35, 32.16], [0.04, 11.85, 31.75], [2.97, 11.86, 30.82], [4.64, 10.35, 30.47], [1.05, 10.36, 29.74], [3.31, 10.34, 29.04], [4.97, 11.84, 28.62], [2.17, 11.83, 27.68], [0.35, 10.3, 27.49], [4.14, 10.07, 26.59], [1.63, 1.21, 38.07], [0.06, 2.72, 37.78], [2.99, 2.73, 37.07], [4.64, 1.2, 36.61], [1.03, 1.2, 35.88], [3.29, 1.21, 35.31], [4.96, 2.73, 34.82], [2.07, 2.73, 33.89], [0.38, 1.21, 33.54], [3.98, 1.21, 32.86], [1.71, 1.2, 32.15], [0.04, 2.71, 31.79], [2.97, 2.7, 30.84], [4.65, 1.19, 30.45], [1.04, 1.2, 29.7], [3.28, 1.21, 29.0], [4.98, 2.72, 28.73], [2.12, 2.78, 27.72], [0.35, 1.21, 27.47], [4.11, 1.34, 26.61], [1.63, 4.25, 38.07], [0.06, 5.77, 37.78], [2.99, 5.77, 37.07], [4.64, 4.24, 36.61], [1.03, 4.25, 35.88], [3.29, 4.25, 35.31], [4.96, 5.77, 34.82], [2.07, 5.77, 33.89], [0.38, 4.25, 33.54], [3.98, 4.25, 32.86], [1.71, 4.23, 32.17], [0.05, 5.76, 31.81], [2.95, 5.76, 30.89], [4.63, 4.23, 30.51], [1.04, 4.21, 29.8], [3.29, 4.21, 29.11], [4.97, 5.77, 28.84], [2.04, 5.79, 27.99], [0.3, 4.31, 27.58], [4.01, 4.39, 26.77]], "largest_force_eV_per_A": 0.068}, "notes_on_the_results": {"warnings": ["BaZnO₂'s bare levels, and so the dipole, are those of its partly filled plane, and may be far from a real surface's. So may the line-up, where the crystals hardly bond.", "The joined cell has rearranged, moving an atom of O in BaZnO₂ by 1.6 Å, and another search could end elsewhere."]}, "run_times": ["structure search with the learned potential PET-MAD and D3 (164 atoms): 427 s on 16 vCPUs (AMD EPYC).", "r²SCAN+rVV10 potentials and edges of a bulk crystal in our DFT code (12 atoms): 10 s on 16 vCPUs (Intel Xeon).", "HSE06 band edges of a bulk crystal in our DFT code (12 atoms): 13 s on 16 vCPUs (AMD EPYC).", "r²SCAN+rVV10 relaxation of a slab in our DFT code, 7 runs (80 to 164 atoms): 85 to 1,550 s each on 16 vCPUs (AMD EPYC, Intel Xeon).", "r²SCAN+rVV10 single point of a slab in our DFT code, 3 runs (164 atoms): 223 to 697 s each on 60 vCPUs (AMD EPYC, Intel Xeon).", "r²SCAN+rVV10 single point of a slab in our DFT code, 4 runs (80 to 84 atoms): 81 to 147 s each on 16 vCPUs (Intel Xeon)."]}